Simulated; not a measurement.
{"material": "P2₁/c Sr₂B₂O₅(100) on I4₁/a CaZnF₄(101)", "family": "junctions of semiconductors and insulators", "design": {"substrate": "CaZnF4", "film": "Sr2B2O5", "fit": 1}, "method": "One abrupt interface between two stoichiometric slabs in vacuum, at 0 K, with the film strained to the substrate. Indices are on the axes of each space group's standard setting. Each crystal was relaxed beforehand in r²SCAN+rVV10 in VASP. The learned potential PET-MAD ranked its faces and endings, and with D3 chose the arrangement, and but for magnetic metals and some other magnets set the film's thinning and inner displacements and each slab's far face, which DFT holds as they are. r²SCAN+rVV10 in our DFT code (PAW, 480 eV, dipole correction) relaxed up to 6 Å on each side of the interface, and the same atoms of each slab alone, for up to three pairs of endings. The values are those of the pair with the highest work of separation less the cost of its two cuts, which is the potential's less what the bare slabs gain in DFT. Band edges are those of the unstrained bulk crystals in HSE06, plus any spin–orbit shift from r²SCAN in VASP, lined up by the atoms' potentials in each slab's middle, and followed to the interface along any field there.", "check_against_measurements": {"summary": "The valence offsets were compared with published measurements on 103 pairs, whatever face was measured, and the conduction offsets on 40, many of them derived from measured gaps. They were 0.91 and 0.93 eV off (root mean square). Half of the valence offsets were within 0.38 eV, but 19 missed by over 1 eV, and the worst by 3.9 eV. Sorted afterwards, those with a face that is said to be made neutral by a partly filled plane, or with a warning of a field, did no better than predicting no change, and those with a gap of over 6 eV were about 1.2 eV off. The work and the dipole are unchecked. About a fifth of the library was added after this comparison: most of its magnets, ordered alloys and semimetals, every crystal of over 24 atoms, and those with Pr, Nd or a noble gas.", "properties": {"valence offset": {"bar": "missed, with a mean error in a change of 0.92 eV, against a bar of 0.35 and 1.76 for predicting no change", "least_change_taken_as_resolved": "0.95 eV"}, "conduction offset": {"bar": "missed, with a mean error in a change of 0.70 eV, against a bar of 0.35 and 1.42 for predicting no change", "least_change_taken_as_resolved": "0.95 eV"}}}, "known_limit": "Our DFT code often warns that a k-mesh, which is shifted off Γ, lacks the crystal's symmetry. For 107 bulk crystals with that warning, the HSE06 gaps were within 0.1 eV of VASP's. Its effect on the slabs is untested.", "warnings": ["Only those faces of Sr₂B₂O₅ that have small cells were tried, so it may have one of lower energy.", "Nothing tests how far the two crystals would react in time, or whether this interface could be grown. Other faces, endings or oxygen contents can give very different values."], "substrate": {"formula": "CaZnF4", "space_group": "I4_1/a", "lattice_lengths_A": [5.239, 5.239, 10.921], "face": "(101)", "cells_in_the_ending": 1, "outer_planes_before_relaxing": "CaF, F at 0.5 Å, F at 0.8 Å, Zn at 1.3 Å", "on_the_relaxed_bare_face": "each element's outermost atom lies at a depth of 0.0 Å for F, 0.5 Å for Ca and 1.3 Å for Zn", "hse06_gap_eV": 7.82, "r2scan_rvv10_gap_without_spin_orbit_coupling_eV": 6.02, "spin_orbit_coupling_included": true, "bare_ionisation_energy_eV": 8.54, "bare_electron_affinity_eV": 0.71}, "film": {"formula": "Sr2B2O5", "space_group": "P2_1/c", "lattice_lengths_A": [7.723, 5.335, 11.824], "face": "(100)", "cells_in_the_ending": 1, "outer_planes_before_relaxing": "Sr₂O₂, B₂O₂ at 0.4 Å, O₂ at 1.2 Å, Sr₂B₂O₂ at 2.0 Å", "on_the_relaxed_bare_face": "each element's outermost atom lies at a depth of 0.0 Å for Sr, 0.0 Å for O and 0.2 Å for B", "note": "The lattice lengths are the unstrained crystal's, and the bare levels the strained film's.", "hse06_gap_eV": 6.17, "r2scan_rvv10_gap_without_spin_orbit_coupling_eV": 4.93, "spin_orbit_coupling_included": true, "bare_ionisation_energy_eV": 5.7, "bare_electron_affinity_eV": -0.47}, "fit": "1 cell of Sr₂B₂O₅(100) on 2 of CaZnF₄(101), with [010] along [010], in 63.5 Å² and 204 atoms; the film is strained by +2.4% and −1.8% in the plane and +0.0% along its normal", "values": {"valence_offset_eV": 2.63, "conduction_offset_eV": 0.97, "work_of_separation_J_per_m2": 1.4, "shortest_distance_across_A": 2.32, "interface_dipole_eV": -0.21, "alignment": "staggered (type II), with the lower conduction edge in CaZnF₄ and the higher valence edge in Sr₂B₂O₅"}, "standard_errors": {}, "definitions": {"valence_offset_eV": "The film's valence edge less the substrate's.", "conduction_offset_eV": "The film's conduction edge less the substrate's.", "work_of_separation_J_per_m2": "The energy to part the interface into two relaxed slabs, with the film still strained.", "shortest_distance_across_A": "The shortest distance between an atom of the substrate and one of the film.", "interface_dipole_eV": "How far joining raises the film's levels against the substrate's, from where a common vacuum level puts them."}, "search": ["the learned potential PET-MAD, with D3's dispersion, relaxed 32 placings of 2 pairs of endings, and has a work of separation of 1.47 J/m² for this one", "CaZnF₄ ends, before relaxing and in one cell of its face, in CaF, F at 0.5 Å, F at 0.8 Å, Zn at 1.3 Å", "Sr₂B₂O₅ ends, before relaxing and in one cell of its face, in Sr₂O₂, B₂O₂ at 0.4 Å, O₂ at 1.2 Å, Sr₂B₂O₂ at 2.0 Å"], "other_endings": ["in the same DFT with CaZnF₄ ending in F, Zn at 0.4 Å, F at 0.9 Å, F at 1.2 Å, which ranks 0.24 J/m² behind: valence offset +3.28 eV, conduction offset +1.63 eV, dipole −1.15 eV and work of separation 1.09 J/m², with a bare ionisation energy of 10.13 eV for CaZnF₄ and O–Zn nearest across (its joined cell's furthest atom, of F, moved 0.56 Å)"], "bonding": "shortest distance across 2.32 Å (O–Ca, the film's atom first); contacts within 1.17 times their covalent radii and 0.7 Å of both atoms' shortest: O–Ca 6.3 per nm² at 2.32–2.46 Å, Sr–F 9.5 per nm² at 2.43–2.84 Å", "structure": {"cell_A": [[5.239, 0.0, 0.0], [0.0, 12.113, 0.0], [0.0, 0.0, 53.76]], "symbols": "F Ca F F Zn F F Zn F F Ca F F Ca F F Zn F F Zn F F Ca F F Ca F F Zn F F Zn F F Ca F F Ca F F Zn F F Zn F F Ca F F Ca F F Zn F F Zn F F Ca F F Ca F F Zn F F Zn F F Ca F F Ca F F Zn F F Zn F F Ca F F Ca F F Zn F F Zn F F Ca F O O Sr Sr O O B B O O B B O O Sr Sr O O O O Sr Sr O O B B O O B B O O Sr Sr O O O O Sr Sr O O B B O O B B O O Sr Sr O O O O Sr Sr O O B B O O B B O O Sr Sr O O O O Sr Sr O O B B O O B B O O Sr Sr O O O O Sr Sr O O B B O O B B O O Sr Sr O O", "substrate_atoms": 96, "positions_from_the_learned_potential_A": [[3.36, 5.0, 6.57], [2.18, 0.52, 7.11], [1.18, 2.57, 7.3], [3.75, 2.09, 7.5], [2.46, 3.93, 7.89], [0.97, 5.26, 8.2], [1.08, 0.47, 8.96], [5.05, 2.02, 8.95], [3.57, 3.85, 9.51], [0.92, 3.21, 9.99], [5.21, 5.33, 10.37], [3.83, 1.25, 10.3], [1.45, 0.85, 11.55], [2.62, 2.84, 11.52], [1.66, 4.96, 11.91], [4.28, 4.3, 12.23], [0.0, 0.39, 12.69], [3.89, 1.7, 13.12], [1.35, 2.67, 13.45], [0.0, 3.99, 13.87], [0.95, 0.07, 14.34], [0.95, 5.47, 14.66], [2.62, 1.52, 15.06], [3.89, 3.5, 15.17], [1.35, 3.14, 16.12], [2.62, 5.12, 16.24], [4.28, 1.17, 16.63], [1.66, 0.51, 16.95], [0.0, 2.66, 17.42], [3.89, 3.97, 17.85], [1.35, 4.94, 18.17], [2.62, 0.2, 18.6], [0.95, 2.34, 19.07], [3.57, 1.68, 19.38], [2.64, 3.77, 19.75], [3.88, 5.78, 19.89], [1.32, 5.38, 20.81], [0.02, 1.31, 21.0], [4.26, 3.44, 21.48], [1.76, 2.64, 21.6], [0.03, 4.98, 22.16], [1.34, 12.03, 22.5], [4.18, 1.32, 23.11], [2.76, 2.68, 23.23], [1.13, 4.4, 23.61], [3.55, 3.96, 24.49], [0.34, 12.08, 24.48], [1.47, 1.92, 24.49], [0.74, 11.05, 6.57], [4.8, 6.58, 7.11], [3.8, 8.62, 7.3], [1.13, 8.15, 7.5], [5.08, 9.98, 7.89], [3.59, 11.31, 8.2], [3.7, 6.52, 8.96], [2.43, 8.07, 8.95], [0.95, 9.9, 9.51], [3.54, 9.27, 9.99], [2.59, 11.39, 10.37], [1.21, 7.3, 10.3], [4.07, 6.91, 11.55], [5.24, 8.89, 11.52], [4.28, 11.02, 11.91], [1.66, 10.36, 12.23], [2.62, 6.45, 12.69], [1.27, 7.76, 13.12], [3.97, 8.73, 13.45], [2.62, 10.04, 13.87], [3.57, 6.13, 14.34], [3.57, 11.52, 14.66], [0.0, 7.58, 15.06], [1.27, 9.55, 15.17], [3.97, 9.2, 16.12], [0.0, 11.17, 16.24], [1.66, 7.23, 16.63], [4.28, 6.57, 16.95], [2.62, 8.71, 17.42], [1.27, 10.03, 17.85], [3.97, 10.99, 18.17], [0.0, 6.25, 18.6], [3.57, 8.4, 19.07], [0.95, 7.74, 19.38], [5.24, 9.86, 19.73], [1.27, 11.79, 19.87], [3.98, 11.49, 20.86], [2.56, 7.33, 20.97], [1.47, 9.4, 21.61], [4.12, 8.94, 21.58], [2.76, 10.78, 22.15], [3.67, 5.98, 22.5], [1.03, 7.09, 22.95], [5.18, 8.71, 23.2], [3.84, 10.67, 23.76], [0.87, 9.71, 24.57], [2.55, 6.05, 24.46], [3.49, 8.1, 24.03], [3.12, 5.12, 47.17], [5.12, 11.18, 47.17], [0.28, 1.45, 47.19], [2.72, 7.51, 47.19], [1.19, 3.66, 47.14], [1.81, 9.72, 47.14], [0.51, 10.01, 46.98], [2.49, 3.95, 46.99], [3.39, 2.88, 46.48], [4.85, 8.94, 46.47], [3.14, 1.75, 45.65], [5.11, 7.8, 45.65], [1.06, 7.19, 45.56], [1.94, 1.13, 45.56], [3.27, 10.88, 45.47], [4.98, 4.82, 45.47], [3.99, 7.25, 45.13], [4.25, 1.19, 45.13], [1.69, 10.55, 43.63], [1.31, 4.49, 43.63], [2.34, 6.82, 43.44], [0.66, 0.77, 43.44], [4.59, 10.55, 43.36], [3.65, 4.49, 43.36], [2.46, 3.89, 43.22], [0.54, 9.95, 43.22], [2.25, 2.66, 42.53], [0.75, 8.72, 42.53], [5.19, 7.73, 41.84], [3.05, 1.68, 41.84], [4.4, 1.81, 41.73], [3.84, 7.87, 41.73], [5.22, 4.23, 41.5], [3.02, 10.3, 41.5], [2.31, 0.63, 41.37], [0.69, 6.69, 41.38], [3.31, 4.54, 39.81], [4.93, 10.59, 39.81], [0.4, 0.93, 39.69], [2.6, 6.99, 39.69], [1.23, 3.35, 39.46], [1.78, 9.41, 39.46], [0.43, 9.55, 39.35], [2.57, 3.49, 39.35], [3.37, 2.51, 38.65], [4.87, 8.57, 38.65], [3.17, 1.28, 37.97], [5.07, 7.33, 37.96], [1.03, 6.73, 37.84], [1.97, 0.67, 37.84], [3.28, 10.43, 37.71], [4.96, 4.37, 37.71], [3.92, 6.74, 37.55], [4.32, 0.68, 37.55], [1.7, 10.07, 35.93], [1.3, 4.01, 35.93], [2.34, 6.38, 35.77], [0.66, 0.32, 35.77], [4.59, 10.08, 35.63], [3.65, 4.02, 35.63], [2.45, 3.42, 35.51], [0.55, 9.48, 35.51], [2.25, 2.19, 34.82], [0.75, 8.24, 34.82], [5.19, 7.26, 34.13], [3.05, 1.2, 34.12], [4.4, 1.33, 34.02], [3.84, 7.39, 34.02], [5.22, 3.76, 33.79], [3.02, 9.82, 33.79], [2.31, 0.16, 33.66], [0.69, 6.21, 33.67], [3.31, 4.06, 32.1], [4.93, 10.12, 32.1], [0.4, 0.45, 31.98], [2.6, 6.51, 31.98], [1.23, 2.88, 31.75], [1.78, 8.94, 31.75], [0.43, 9.07, 31.64], [2.57, 3.02, 31.64], [3.37, 2.04, 30.94], [4.87, 8.09, 30.94], [3.16, 0.79, 30.28], [5.08, 6.85, 30.28], [1.04, 6.25, 30.16], [1.96, 0.19, 30.16], [3.26, 9.96, 29.95], [4.99, 3.89, 29.95], [3.94, 6.23, 29.89], [4.3, 0.18, 29.88], [1.63, 9.68, 28.22], [1.41, 3.64, 28.22], [2.37, 5.96, 28.08], [0.63, 12.04, 28.07], [4.54, 9.7, 27.81], [3.75, 3.6, 27.83], [2.54, 3.01, 27.8], [0.5, 9.08, 27.76], [2.29, 1.73, 27.23], [0.74, 7.84, 27.11], [5.21, 6.81, 26.46], [3.01, 0.76, 26.45], [4.35, 0.89, 26.24], [3.87, 6.86, 26.36], [0.14, 3.35, 25.97], [2.94, 9.45, 25.98], [2.23, 11.82, 26.1], [0.79, 5.8, 26.03]], "relaxed_positions_A": [[3.36, 5.0, 6.57], [2.18, 0.52, 7.11], [1.18, 2.57, 7.3], [3.75, 2.09, 7.5], [2.46, 3.93, 7.89], [0.97, 5.26, 8.2], [1.08, 0.47, 8.96], [5.05, 2.02, 8.95], [3.57, 3.85, 9.51], [0.92, 3.21, 9.99], [5.21, 5.33, 10.37], [3.83, 1.25, 10.3], [1.45, 0.85, 11.55], [2.62, 2.84, 11.52], [1.66, 4.96, 11.91], [4.28, 4.3, 12.23], [0.0, 0.39, 12.69], [3.89, 1.7, 13.12], [1.35, 2.67, 13.45], [0.0, 3.99, 13.87], [0.95, 0.07, 14.34], [0.95, 5.47, 14.66], [2.62, 1.52, 15.06], [3.89, 3.5, 15.17], [1.35, 3.14, 16.12], [2.62, 5.12, 16.24], [4.28, 1.17, 16.63], [1.66, 0.51, 16.95], [0.0, 2.66, 17.42], [3.89, 3.97, 17.85], [1.35, 4.94, 18.17], [2.62, 0.2, 18.6], [0.95, 2.34, 19.07], [3.57, 1.68, 19.38], [2.64, 3.78, 19.77], [3.86, 5.79, 19.86], [1.3, 5.38, 20.79], [0.01, 1.31, 21.01], [4.29, 3.45, 21.45], [1.78, 2.61, 21.58], [0.03, 4.99, 22.17], [1.31, 12.03, 22.49], [4.15, 1.3, 23.09], [2.74, 2.68, 23.24], [1.17, 4.38, 23.58], [3.59, 3.96, 24.47], [0.34, 12.07, 24.49], [1.45, 1.92, 24.48], [0.74, 11.05, 6.57], [4.8, 6.58, 7.11], [3.8, 8.62, 7.3], [1.13, 8.15, 7.5], [5.08, 9.98, 7.89], [3.59, 11.31, 8.2], [3.7, 6.52, 8.96], [2.43, 8.07, 8.95], [0.95, 9.9, 9.51], [3.54, 9.27, 9.99], [2.59, 11.39, 10.37], [1.21, 7.3, 10.3], [4.07, 6.91, 11.55], [5.24, 8.89, 11.52], [4.28, 11.02, 11.91], [1.66, 10.36, 12.23], [2.62, 6.45, 12.69], [1.27, 7.76, 13.12], [3.97, 8.73, 13.45], [2.62, 10.04, 13.87], [3.57, 6.13, 14.34], [3.57, 11.52, 14.66], [0.0, 7.58, 15.06], [1.27, 9.55, 15.17], [3.97, 9.2, 16.12], [0.0, 11.17, 16.24], [1.66, 7.23, 16.63], [4.28, 6.57, 16.95], [2.62, 8.71, 17.42], [1.27, 10.03, 17.85], [3.97, 10.99, 18.17], [0.0, 6.25, 18.6], [3.57, 8.4, 19.07], [0.95, 7.74, 19.38], [5.24, 9.86, 19.75], [1.25, 11.8, 19.85], [3.96, 11.48, 20.85], [2.55, 7.34, 20.99], [1.5, 9.41, 21.58], [4.15, 8.9, 21.57], [2.76, 10.8, 22.16], [3.66, 5.97, 22.48], [1.02, 7.08, 22.93], [5.16, 8.7, 23.21], [3.86, 10.66, 23.73], [0.88, 9.71, 24.55], [2.55, 6.04, 24.47], [3.47, 8.09, 24.01], [3.12, 5.12, 47.16], [5.12, 11.17, 47.16], [0.28, 1.44, 47.18], [2.72, 7.5, 47.18], [1.19, 3.66, 47.13], [1.8, 9.72, 47.13], [0.5, 10.0, 46.97], [2.49, 3.95, 46.98], [3.38, 2.88, 46.47], [4.85, 8.94, 46.46], [3.13, 1.74, 45.64], [5.1, 7.8, 45.64], [1.06, 7.18, 45.55], [1.94, 1.12, 45.55], [3.26, 10.87, 45.46], [4.97, 4.82, 45.46], [3.99, 7.24, 45.12], [4.25, 1.19, 45.12], [1.69, 10.55, 43.61], [1.31, 4.49, 43.62], [2.34, 6.82, 43.43], [0.66, 0.76, 43.43], [4.58, 10.55, 43.35], [3.65, 4.49, 43.34], [2.45, 3.89, 43.21], [0.54, 9.95, 43.21], [2.25, 2.66, 42.52], [0.75, 8.72, 42.51], [5.19, 7.73, 41.82], [3.05, 1.67, 41.82], [4.39, 1.8, 41.72], [3.84, 7.86, 41.72], [5.22, 4.23, 41.49], [3.01, 10.29, 41.49], [2.3, 0.63, 41.36], [0.69, 6.68, 41.36], [3.31, 4.53, 39.8], [4.92, 10.59, 39.8], [0.39, 0.92, 39.67], [2.6, 6.98, 39.67], [1.22, 3.35, 39.45], [1.77, 9.41, 39.44], [0.43, 9.54, 39.34], [2.57, 3.49, 39.34], [3.37, 2.51, 38.64], [4.87, 8.56, 38.64], [3.17, 1.27, 37.95], [5.07, 7.33, 37.95], [1.03, 6.73, 37.83], [1.97, 0.67, 37.83], [3.28, 10.42, 37.69], [4.96, 4.37, 37.69], [3.92, 6.73, 37.53], [4.31, 0.68, 37.54], [1.69, 10.06, 35.92], [1.3, 4.0, 35.92], [2.33, 6.37, 35.76], [0.66, 0.32, 35.76], [4.59, 10.08, 35.62], [3.65, 4.02, 35.62], [2.45, 3.41, 35.5], [0.55, 9.47, 35.5], [2.25, 2.18, 34.8], [0.75, 8.24, 34.8], [5.19, 7.25, 34.11], [3.05, 1.2, 34.11], [4.39, 1.33, 34.01], [3.84, 7.39, 34.01], [5.22, 3.75, 33.78], [3.01, 9.82, 33.78], [2.3, 0.15, 33.65], [0.69, 6.21, 33.65], [3.31, 4.06, 32.09], [4.92, 10.11, 32.09], [0.39, 0.45, 31.96], [2.6, 6.51, 31.96], [1.22, 2.87, 31.73], [1.77, 8.93, 31.73], [0.43, 9.07, 31.63], [2.57, 3.01, 31.63], [3.37, 2.03, 30.93], [4.87, 8.09, 30.93], [3.16, 0.79, 30.27], [5.07, 6.84, 30.27], [1.03, 6.23, 30.15], [1.97, 0.17, 30.15], [3.27, 9.95, 29.96], [4.97, 3.89, 29.97], [3.93, 6.24, 29.86], [4.3, 0.18, 29.85], [1.64, 9.65, 28.22], [1.39, 3.62, 28.22], [2.35, 5.95, 28.09], [0.64, 12.02, 28.08], [4.55, 9.71, 27.79], [3.73, 3.6, 27.82], [2.52, 3.0, 27.79], [0.51, 9.08, 27.74], [2.28, 1.73, 27.19], [0.73, 7.84, 27.07], [5.2, 6.8, 26.43], [3.0, 0.75, 26.43], [4.34, 0.88, 26.23], [3.86, 6.86, 26.34], [0.13, 3.33, 26.0], [2.93, 9.42, 26.0], [2.22, 11.81, 26.06], [0.77, 5.79, 26.0]], "largest_force_eV_per_A": 0.012}, "run_times": ["structure search with the learned potential PET-MAD and D3 (204 atoms): 857 s on 16 vCPUs (AMD EPYC).", "r²SCAN+rVV10 potentials and edges of a bulk crystal in our DFT code, 2 runs (12 to 36 atoms): 8 to 9 s each on 16 vCPUs (AMD EPYC).", "HSE06 band edges of a bulk crystal in our DFT code (12 atoms): 11 s on 16 vCPUs (AMD EPYC).", "HSE06 band edges of a bulk crystal in our DFT code (36 atoms): 28 s on 60 vCPUs (AMD EPYC).", "r²SCAN+rVV10 relaxation of a slab in our DFT code, 5 runs (96 to 204 atoms): 70 to 965 s each on 16 vCPUs (AMD EPYC, Intel Xeon).", "r²SCAN+rVV10 single point of a slab in our DFT code, 5 runs (96 to 204 atoms): 50 to 207 s each on 16 vCPUs (AMD EPYC)."]}